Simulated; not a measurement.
{"material": "Fm-3m Rh(111) on Cmcm BaZnOS(010)", "family": "metals on semiconductors and insulators", "design": {"substrate": "BaZnOS", "film": "Rh", "fit": 1}, "method": "One abrupt interface between two stoichiometric slabs in vacuum, at 0 K, with the film strained to the substrate. Indices are on the axes of each space group's standard setting. Each crystal was relaxed beforehand in r²SCAN+rVV10 in VASP. The learned potential PET-MAD ranked its faces and endings, and with D3 chose the arrangement, and but for magnetic metals and some other magnets set the film's thinning and inner displacements and each slab's far face, which DFT holds as they are. r²SCAN+rVV10 in our DFT code (PAW, 480 eV, dipole correction) relaxed up to 6 Å on each side of the interface, and the same atoms of each slab alone, for up to three pairs of endings. The values are those of the pair with the highest work of separation less the cost of its two cuts, which is the potential's less what the bare slabs gain in DFT. Band edges are those of the unstrained bulk crystals in HSE06, plus any spin–orbit shift from r²SCAN in VASP, lined up by the atoms' potentials in each slab's middle, and followed to the interface along any field there.", "check_against_measurements": {"summary": "The barriers were compared with published measurements on 249 pairs, whatever face was measured and with a pair's two barriers related by its measured gap, and were 0.45 eV off for electrons and 0.53 for holes (root mean square), with the largest misses on wide gaps. Their differences between two substrates under one metal beat predicting none, though for electrons only narrowly without the gaps of over 5 eV, but those between two metals on one substrate didn't: they were 0.44 eV off against 0.38, though 70% of those measured at 0.2 eV or more had the right sign. The works were compared with those of 62 pairs, mostly from liquid drops on ceramics or glass and then raised by 28% (the median by which the solid metals' calculated surface energies exceed their liquids' measured surface tensions), and were 0.76 J/m² too high on average, most of all on nitrides, SiC and diamond, and their differences were worse than predicting none (1.04 against 0.54 J/m²). The dipole is unchecked. Where two metals' barriers were calculated to differ by 0.65 eV or more, the measured difference was typically a third of that, so a ranking of metals is the calculation's, and may not hold in real contacts. The 25 electron barriers that were calculated at 0.6 eV or less, with 1.5 eV or more for holes, were 0.5 eV too low on average. About a fifth of the library was added after this comparison: most of its magnets, ordered alloys and semimetals, every crystal of over 24 atoms, and those with Pr, Nd or a noble gas. Eleven electron barriers with those metals, seven of them Cr's, were then 0.77 eV off, or 0.43 without Cr on BN, which was 2.2 eV too low. Three more were stopped unfinished.", "properties": {"electron barrier": {"bar": "missed, with an error in a change of substrate of 0.63 eV, against a bar of 0.40 and 1.31 for predicting no change", "least_change_taken_as_resolved": "0.65 eV"}, "hole barrier": {"bar": "missed, with an error in a change of substrate of 0.80 eV, against a bar of 0.40 and 1.71 for predicting no change", "least_change_taken_as_resolved": "0.8 eV"}}, "failed": {"a barrier's change between two metals on one substrate": "an error of 0.44 eV, against a bar of 0.40 and 0.38 for predicting no change", "work of separation": "an error in a change of 1.04 J/m², against a bar of 0.45 and 0.54 for predicting no change"}}, "known_limit": "Against measurements of liquid metals on crystals with a gap, this method's works of separation did worse than predicting no change. They are those of ideal, clean faces, and can be many times the measured ones, above all on diamond, SiC and nitrides. Our DFT code often warns that a k-mesh, which is shifted off Γ, lacks the crystal's symmetry. For 107 bulk crystals with that warning, the HSE06 gaps were within 0.1 eV of VASP's. Its effect on the slabs is untested.", "warnings": ["Nothing tests how far the two crystals would react in time, or whether this interface could be grown. Other faces, endings or oxygen contents can give very different values."], "substrate": {"formula": "BaZnOS", "space_group": "Cmcm", "lattice_lengths_A": [3.932, 12.838, 6.094], "face": "(010)", "cells_in_the_ending": 1, "outer_planes_before_relaxing": "S, BaZn at 1.2 Å, O₂ at 2.5 Å", "on_the_relaxed_bare_face": "each element's outermost atom lies at a depth of 0.0 Å for S, 1.2 Å for Zn, 1.2 Å for Ba and 2.5 Å for O", "hse06_gap_eV": 3.38, "r2scan_rvv10_gap_without_spin_orbit_coupling_eV": 2.62, "spin_orbit_coupling_included": true, "bare_ionisation_energy_eV": 6.26, "bare_electron_affinity_eV": 2.88}, "film": {"formula": "Rh", "space_group": "Fm-3m", "lattice_lengths_A": [3.795, 3.795, 3.795], "face": "(111)", "cells_in_the_ending": 1, "outer_planes_before_relaxing": "Rh, Rh at 2.2 Å", "note": "The lattice lengths are the unstrained crystal's, and the bare levels the strained film's.", "bare_work_function_eV": 5.16}, "fit": "11 cells of Rh(111) on 3 of BaZnOS(010), with [2-31] along [10-1], in 71.9 Å² and 138 atoms; the film is strained by +4.2% and +0.6% in the plane and −1.1% along its normal", "values": {"electron_barrier_eV": 0.88, "hole_barrier_eV": 2.5, "work_of_separation_J_per_m2": 1.62, "shortest_distance_across_A": 2.29, "interface_dipole_eV": 1.4}, "standard_errors": {}, "definitions": {"electron_barrier_eV": "The substrate's conduction edge less the Fermi level.", "hole_barrier_eV": "The Fermi level less the substrate's valence edge.", "work_of_separation_J_per_m2": "The energy to part the interface into two relaxed slabs, with the film still strained.", "shortest_distance_across_A": "The shortest distance between an atom of the substrate and one of the film.", "interface_dipole_eV": "How far joining raises the film's levels against the substrate's, from where a common vacuum level puts them."}, "search": ["the learned potential PET-MAD, with D3's dispersion, relaxed 32 placings, and has a work of separation of 1.70 J/m² for this one", "BaZnOS ends, before relaxing and in one cell of its face, in S, BaZn at 1.2 Å, O₂ at 2.5 Å"], "other_endings": [], "bonding": "shortest distance across 2.29 Å (Rh–S, the film's atom first); contacts within 1.17 times their covalent radii and 0.7 Å of both atoms' shortest: Rh–S 11.1 per nm² at 2.29–2.44 Å, Rh–Zn 2.8 per nm² at 3.02 Å, Rh–Ba 5.6 per nm² at 3.21–3.63 Å", "structure": {"cell_A": [[3.932, 6.094, 0.0], [-7.864, 6.094, 0.0], [0.0, 0.0, 44.8]], "symbols": "S Ba Zn O O Zn Ba S S Ba Zn O O Zn Ba S S Ba Zn O O Zn Ba S S Ba Zn O O Zn Ba S S Ba Zn O O Zn Ba S S Ba Zn O O Zn Ba S S Ba Zn O O Zn Ba S S Ba Zn O O Zn Ba S S Ba Zn O O Zn Ba S Rh Rh Rh Rh Rh Rh Rh Rh Rh Rh Rh Rh Rh Rh Rh Rh Rh Rh Rh Rh Rh Rh Rh Rh Rh Rh Rh Rh Rh Rh Rh Rh Rh Rh Rh Rh Rh Rh Rh Rh Rh Rh Rh Rh Rh Rh Rh Rh Rh Rh Rh Rh Rh Rh Rh Rh Rh Rh Rh Rh Rh Rh Rh Rh Rh Rh", "substrate_atoms": 72, "positions_from_the_learned_potential_A": [[-1.97, 7.62, 7.26], [-1.96, 10.66, 8.43], [-3.93, 7.62, 8.43], [-3.94, 9.17, 9.73], [-3.93, 6.06, 9.71], [-3.93, 4.57, 11.01], [-1.96, 7.62, 11.07], [-5.9, 4.57, 12.21], [-3.93, 7.62, 13.66], [-3.93, 10.67, 14.77], [-1.97, 7.62, 14.88], [-1.97, 9.14, 16.14], [-1.97, 6.09, 16.14], [-1.97, 10.67, 17.41], [-0.0, 7.62, 17.52], [-3.93, 10.67, 18.63], [-1.96, 7.62, 20.06], [-5.9, 4.58, 21.16], [-3.88, 7.63, 21.32], [-3.86, 9.16, 22.6], [-3.86, 6.09, 22.57], [-3.92, 4.57, 23.8], [-1.96, 7.61, 23.99], [-5.84, 4.89, 25.09], [-5.9, 7.62, 7.26], [1.97, 4.57, 8.43], [-0.0, 1.52, 8.43], [-0.0, 3.07, 9.73], [-3.93, 12.15, 9.71], [-3.93, 10.66, 11.01], [-5.89, 7.62, 11.07], [1.97, 4.57, 12.21], [0.0, 1.52, 13.66], [0.0, 4.57, 14.77], [-5.9, 7.62, 14.88], [-5.9, 9.14, 16.14], [-5.9, 6.09, 16.14], [1.97, 4.57, 17.41], [-3.93, 7.62, 17.52], [0.0, 4.57, 18.63], [-5.87, 7.64, 20.12], [1.97, 4.57, 21.17], [-0.0, 1.52, 21.29], [-0.03, 3.06, 22.54], [-7.84, 6.08, 22.54], [-3.88, 10.69, 23.85], [-5.89, 7.71, 23.86], [1.96, 4.58, 24.97], [-1.97, 1.52, 7.26], [-1.96, 4.57, 8.43], [-0.0, 7.62, 8.43], [-3.94, 3.07, 9.73], [-0.0, 6.06, 9.71], [-0.0, 4.57, 11.01], [-1.96, 1.53, 11.07], [-1.97, 4.57, 12.21], [0.0, 7.62, 13.66], [-3.93, 4.57, 14.77], [-1.97, 1.52, 14.88], [-1.97, 3.05, 16.14], [1.97, 6.09, 16.14], [-1.97, 4.57, 17.41], [-0.0, 1.52, 17.52], [-3.93, 4.57, 18.63], [1.94, 7.6, 20.11], [-1.97, 4.57, 21.15], [-0.05, 7.62, 21.32], [-0.07, 9.14, 22.58], [-0.08, 6.08, 22.6], [-0.06, 4.55, 23.84], [1.97, 7.53, 23.87], [-2.02, 4.26, 25.12], [1.11, 4.5, 37.54], [2.68, 4.68, 35.44], [-5.76, 9.3, 33.3], [1.16, 4.49, 31.12], [2.76, 4.68, 28.99], [-5.71, 9.27, 26.83], [0.76, 7.27, 37.54], [-1.61, 1.36, 35.44], [1.75, 5.98, 33.3], [0.83, 7.25, 31.13], [-1.58, 1.35, 28.95], [1.81, 5.99, 26.84], [-1.03, 2.84, 37.54], [0.54, 3.02, 35.44], [-0.04, 1.54, 33.3], [-0.97, 2.84, 31.13], [0.58, 3.02, 28.97], [0.02, 1.53, 26.86], [-1.75, 8.38, 37.54], [-0.18, 8.56, 35.44], [-0.75, 7.08, 33.3], [-1.69, 8.39, 31.13], [-0.12, 8.56, 28.97], [-0.68, 7.09, 26.89], [-3.53, 3.95, 37.54], [-1.97, 4.13, 35.44], [-2.54, 2.65, 33.3], [-3.48, 3.93, 31.11], [-1.91, 4.13, 29.01], [-2.5, 2.64, 26.82], [-1.39, 5.61, 37.54], [0.18, 5.79, 35.44], [-0.4, 4.31, 33.3], [-1.33, 5.61, 31.12], [0.24, 5.77, 28.99], [-0.35, 4.31, 26.84], [-4.25, 9.49, 37.54], [-2.68, 9.67, 35.44], [-3.26, 8.19, 33.3], [-4.19, 9.48, 31.12], [-2.63, 9.65, 29.0], [-3.23, 8.17, 26.88], [-6.04, 5.05, 37.54], [-4.47, 5.24, 35.44], [-1.11, 9.85, 33.3], [-5.99, 5.05, 31.12], [-4.41, 5.23, 28.99], [-1.07, 9.75, 26.85], [-3.89, 6.72, 37.54], [-2.32, 6.9, 35.44], [-2.9, 5.42, 33.3], [-3.83, 6.7, 31.13], [-2.28, 6.9, 28.99], [-2.86, 5.5, 26.84], [3.26, 6.16, 37.54], [-6.97, 6.34, 35.44], [-3.61, 10.96, 33.3], [3.31, 6.16, 31.12], [-6.93, 6.34, 28.98], [-3.57, 10.95, 26.85], [-6.39, 7.82, 37.54], [-4.83, 8.01, 35.44], [-5.4, 6.53, 33.3], [-6.33, 7.82, 31.11], [-4.81, 7.99, 28.94], [-5.35, 6.54, 26.82]], "relaxed_positions_A": [[-1.97, 7.62, 7.26], [-1.96, 10.66, 8.43], [-3.93, 7.62, 8.43], [-3.94, 9.17, 9.73], [-3.93, 6.06, 9.71], [-3.93, 4.57, 11.01], [-1.96, 7.62, 11.07], [-5.9, 4.57, 12.21], [-3.93, 7.62, 13.66], [-3.93, 10.67, 14.77], [-1.97, 7.62, 14.88], [-1.97, 9.14, 16.14], [-1.97, 6.09, 16.14], [-1.97, 10.67, 17.41], [0.0, 7.62, 17.52], [-3.93, 10.67, 18.63], [-1.97, 7.62, 20.05], [-5.89, 4.58, 21.18], [-3.88, 7.63, 21.33], [-3.86, 9.17, 22.59], [-3.87, 6.09, 22.57], [-3.93, 4.58, 23.83], [-1.97, 7.62, 24.0], [-5.85, 4.9, 25.11], [-5.9, 7.62, 7.26], [1.97, 4.57, 8.43], [-0.0, 1.52, 8.43], [-0.0, 3.07, 9.73], [-3.93, 12.15, 9.71], [-3.93, 10.66, 11.01], [-5.89, 7.62, 11.07], [1.97, 4.57, 12.21], [0.0, 1.52, 13.66], [0.0, 4.57, 14.77], [-5.9, 7.62, 14.88], [-5.9, 9.14, 16.14], [-5.9, 6.09, 16.14], [1.97, 4.57, 17.41], [-3.93, 7.62, 17.52], [0.0, 4.57, 18.63], [-5.87, 7.64, 20.1], [1.97, 4.57, 21.19], [-0.0, 1.52, 21.28], [-0.02, 3.07, 22.52], [-7.84, 6.08, 22.52], [-3.88, 10.7, 23.86], [-5.9, 7.71, 23.84], [1.96, 4.58, 24.96], [-1.97, 1.52, 7.26], [-1.96, 4.57, 8.43], [-0.0, 7.62, 8.43], [-3.94, 3.07, 9.73], [-0.0, 6.06, 9.71], [-0.0, 4.57, 11.01], [-1.96, 1.53, 11.07], [-1.97, 4.57, 12.21], [0.0, 7.62, 13.66], [-3.93, 4.57, 14.77], [-1.97, 1.52, 14.88], [-1.97, 3.05, 16.14], [1.97, 6.09, 16.14], [-1.97, 4.57, 17.41], [0.0, 1.52, 17.52], [-3.93, 4.57, 18.63], [1.93, 7.6, 20.1], [-1.98, 4.57, 21.17], [-0.05, 7.62, 21.33], [-0.07, 9.15, 22.57], [-0.08, 6.08, 22.59], [-0.05, 4.54, 23.84], [1.96, 7.53, 23.85], [-2.0, 4.26, 25.1], [1.11, 4.5, 37.54], [2.68, 4.68, 35.44], [-5.76, 9.3, 33.3], [1.17, 4.48, 31.14], [2.75, 4.67, 29.01], [-5.69, 9.26, 26.82], [0.76, 7.27, 37.54], [-1.61, 1.36, 35.44], [1.75, 5.98, 33.3], [0.82, 7.25, 31.14], [-1.58, 1.34, 28.96], [1.81, 5.99, 26.83], [-1.03, 2.84, 37.54], [0.54, 3.02, 35.44], [-0.04, 1.54, 33.3], [-0.97, 2.83, 31.14], [0.58, 3.02, 28.98], [0.01, 1.53, 26.89], [-1.75, 8.38, 37.54], [-0.18, 8.56, 35.44], [-0.75, 7.08, 33.3], [-1.69, 8.38, 31.14], [-0.11, 8.58, 28.98], [-0.68, 7.08, 26.91], [-3.53, 3.95, 37.54], [-1.97, 4.13, 35.44], [-2.54, 2.65, 33.3], [-3.48, 3.93, 31.13], [-1.9, 4.13, 29.01], [-2.49, 2.64, 26.82], [-1.39, 5.61, 37.54], [0.18, 5.79, 35.44], [-0.4, 4.31, 33.3], [-1.33, 5.61, 31.14], [0.25, 5.75, 29.01], [-0.35, 4.32, 26.84], [-4.25, 9.49, 37.54], [-2.68, 9.67, 35.44], [-3.26, 8.19, 33.3], [-4.19, 9.48, 31.13], [-2.62, 9.66, 29.0], [-3.23, 8.16, 26.9], [-6.03, 5.06, 37.54], [-4.47, 5.24, 35.44], [-1.11, 9.85, 33.3], [-5.98, 5.05, 31.13], [-4.4, 5.22, 29.0], [-1.06, 9.74, 26.83], [-3.89, 6.72, 37.54], [-2.32, 6.9, 35.44], [-2.9, 5.42, 33.3], [-3.83, 6.7, 31.14], [-2.27, 6.89, 29.0], [-2.85, 5.49, 26.84], [3.26, 6.16, 37.54], [-6.97, 6.34, 35.44], [-3.61, 10.96, 33.3], [3.31, 6.15, 31.13], [-6.92, 6.33, 28.99], [-3.57, 10.95, 26.85], [-6.39, 7.83, 37.54], [-4.83, 8.01, 35.44], [-5.4, 6.53, 33.3], [-6.34, 7.81, 31.12], [-4.81, 7.99, 28.95], [-5.36, 6.56, 26.83]], "largest_force_eV_per_A": 0.031}, "run_times": ["structure search with the learned potential PET-MAD and D3 (138 atoms): 231 s on 16 vCPUs (AMD EPYC).", "r²SCAN+rVV10 potentials and edges of a bulk crystal in our DFT code (8 atoms): 7 s on 16 vCPUs (Intel Xeon).", "HSE06 band edges of a bulk crystal in our DFT code (8 atoms): 10 s on 16 vCPUs (AMD EPYC).", "r²SCAN+rVV10 relaxation of a slab in our DFT code, 3 runs (66 to 138 atoms): 62 to 298 s each on 16 vCPUs (Intel Xeon).", "r²SCAN+rVV10 single point of a slab in our DFT code (138 atoms): 380 s on 60 vCPUs (Intel Xeon).", "r²SCAN+rVV10 single point of a slab in our DFT code, 2 runs (66 to 72 atoms): 92 to 245 s each on 16 vCPUs (AMD EPYC, Intel Xeon)."]}